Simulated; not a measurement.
{"series": "Adsorption of EtSH on bixbyite In₂O₃(111)", "what_changes": "how the surface is ended", "about": "These values are gathered from the members' own records, and the series may have further members that aren't given here. A pair of members is compared in the methods that have both. The methods disagree on it if two put it in opposite orders, each by more than any stated margin, and it's otherwise too close to tell if one is within that margin. Signs are counted likewise. A percentage is null where the mean size is within the margin. Agreement between methods doesn't show that they're right.", "quantities": [{"quantity": "adsorption energy, in eV", "methods_and_checks": ["Plane-wave PAW DFT, with one adsorbate in a periodic slab's cell. A learned potential proposed the poses, r²SCAN+rVV10 relaxed the best, and the other functionals took its lowest structure, which they relaxed again on metals and left as it was elsewhere, so another form may be lower in them. Each value is for the lowest structure found in which the adsorbate stays whole, counted from the clean slab and the free adsorbate, and is negative for binding. A member that reacted in every start, or in effect in its lowest structure, is missing. Reactions weren't searched for and no barrier was calculated, so a member with no remark on a lower product may be only metastable too. Members can also differ in their cell, as each one's coverage shows, and unlike surfaces in their slab's thickness and in how fully they're ended."], "members": [{"member": "bare bixbyite In₂O₃(111)", "note": "0.6 per nm²; S bonded to the surface's In at 2.81 Å, hydrogen-bonded; the search also met a lower product of a reaction, at -2.48 eV in r²SCAN+rVV10; its class is unchecked against measurements", "r²SCAN+rVV10": -1.06, "rev-vdW-DF2": -0.87, "RPBE-D3": -0.84, "HSE06-D3": -1.07, "ωB97M-V": -1.0}, {"member": "fluorinated bixbyite In₂O₃(111), with 3.4 bridging F per nm²", "note": "0.6 per nm²; S bonded to the surface's In at 2.69 Å, hydrogen-bonded; its class is unchecked against measurements", "r²SCAN+rVV10": -1.18, "rev-vdW-DF2": -1.04, "RPBE-D3": -0.98, "HSE06-D3": -1.25, "ωB97M-V": -1.11}, {"member": "fluorinated bixbyite In₂O₃(111), with 10.1 F per nm²", "note": "0.6 per nm²; S bonded to the surface's In at 2.63 Å; its class is unchecked against measurements", "r²SCAN+rVV10": -1.34, "rev-vdW-DF2": -1.19, "RPBE-D3": -1.09, "HSE06-D3": -1.34, "ωB97M-V": -1.3}, {"member": "hydroxylated bixbyite In₂O₃(111), with 3.4 bridging OH per nm²", "note": "0.6 per nm²; S bonded to the surface's In at 2.80 Å; the search also met a lower product of a reaction, at -1.43 eV in r²SCAN+rVV10; its class is unchecked against measurements", "r²SCAN+rVV10": -0.84, "rev-vdW-DF2": -0.69, "RPBE-D3": -0.71, "HSE06-D3": -0.87, "ωB97M-V": -0.81}], "agreement": {"margin": 0.05, "all methods": {"on_each_member's_sign": {"agree": 4, "disagree": 0}, "on_each_pair's_order": {"agree": 6, "disagree": 0}}, "rev-vdW-DF2 against r²SCAN+rVV10": {"on_each_member's_sign": {"agree": 4, "disagree": 0}, "on_each_pair's_order": {"agree": 6, "disagree": 0}, "mean_difference": 0.158, "mean_absolute_difference_as_percent_of_the_mean_size": 14.3, "mean_absolute_difference_in_changes_between_members_as_percent_of_their_mean_size": 9.3}, "RPBE-D3 against r²SCAN+rVV10": {"on_each_member's_sign": {"agree": 4, "disagree": 0}, "on_each_pair's_order": {"agree": 6, "disagree": 0}, "mean_difference": 0.2, "mean_absolute_difference_as_percent_of_the_mean_size": 18.1, "mean_absolute_difference_in_changes_between_members_as_percent_of_their_mean_size": 23.5}, "HSE06-D3 against r²SCAN+rVV10": {"on_each_member's_sign": {"agree": 4, "disagree": 0}, "on_each_pair's_order": {"agree": 6, "disagree": 0}, "mean_difference": -0.0275, "mean_absolute_difference_as_percent_of_the_mean_size": 2.5, "mean_absolute_difference_in_changes_between_members_as_percent_of_their_mean_size": 14.2}, "ωB97M-V against r²SCAN+rVV10": {"on_each_member's_sign": {"agree": 4, "disagree": 0}, "on_each_pair's_order": {"agree": 6, "disagree": 0}, "mean_difference": 0.05, "mean_absolute_difference_as_percent_of_the_mean_size": 4.5, "mean_absolute_difference_in_changes_between_members_as_percent_of_their_mean_size": 8.6}}}]}